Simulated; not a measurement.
{"series": "Wet etching by H₂O₂ with H₃O⁺, as an oxidant, with 3 further water molecules: Si–SiH₃, with H or OH on the centre", "what_changes": "the number of OH groups on the centre", "about": "These values are gathered from the members' own records, and the series may have further members that aren't given here. A pair of members is compared in the methods that have both. The methods disagree on it if two put it in opposite orders, each by more than any stated margin, and it's otherwise too close to tell if one is within that margin. Signs are counted likewise. A percentage is null where the mean size is within the margin. Agreement between methods doesn't show that they're right.", "quantities": [{"quantity": "the free-energy barrier at 25 °C, in kJ/mol, as the largest rise from the separate reactants, their complex or an intermediate", "methods_and_checks": ["Each cluster is a free molecule, whose name gives the bond that breaks after a dash, or as atoms 1 and 2 of its SMILES, and one step's rate isn't a film's etch rate. The functionals' values are def2-TZVPD single points by PySCF 2.15.1, in SMD water unless another continuum is named, on B3LYP-D4's structures, which a learned potential proposed, and with B3LYP-D4's vibrations. Any CCSD(T) is Psi4 1.11's DLPNO, with MP2's correction to the basis limit and ωB97M-V's solvation. The separate reactants are the cluster alone, and the etchant with its waters, each at 1 mol/L but for water, which is pure. Every method's barrier is along the path whose top is the lowest found by ωB97M-V, though it may start from a minimum beside that path, and every method's highest free energy is on that same path, which needn't be the lowest by the other methods. These calculations missed their check against measurements. ωB97M-V's barriers are 13 kJ/mol (17%) off on average for molecules in water, and order 49 of 53 clearly different pairs rightly, but its differences are about as far off as the measured ones are large. Against films' etch rates it's 27 kJ/mol (30%) off for Si, Ge and their compounds, and 44 (54%) too low for metals' oxides. It orders only 24 of 35 clear pairs of films rightly, and wrongly makes nitride faster than silica in dilute HF, and Ge slower than Si in H₂O₂.", "In our oxidations by peroxides, ωB97M-V is on average 14 kJ/mol (about 12% of the barrier) above CCSD(T) at 100 highest saddles whose O–O is over 1.7 Å, by up to 49, but on average level with it at 292 shorter ones. So a barrier with a long O–O is probably too high, and its choice between two mechanisms with unlike O–O lengths is unreliable.", "The products' complex is the lowest oxidised form that was found, which may lie further steps beyond the last saddle.", "The etchant's parts start together, and the cost of bringing them together from a dilute bath is left out."], "members": [{"member": "SiH₃–SiH₃", "note": "Oxidation in one step. Its zero leaves out the coming together of H₂O₂ and H₃O⁺ from a dilute bath, whose free energy is +17 kJ/mol by ωB97M-V at 1 mol/L, from three waters round each. Its record lists a doubt.", "ωB97M-V": 139.5, "PBE0-D3(BJ)": 129.1, "LC-ωPBE-D3(BJ)": 157.7, "CCSD(T)": 144.3, "ωB97M-V in C-PCM": 148.1}, {"member": "Si(OH)₃–SiH₃", "note": "Oxidation in several steps. Its zero leaves out the coming together of H₂O₂ and H₃O⁺ from a dilute bath, whose free energy is +17 kJ/mol by ωB97M-V at 1 mol/L, from three waters round each.", "ωB97M-V": 99.9, "PBE0-D3(BJ)": 83.9, "r²SCAN-D4": 65.4, "LC-ωPBE-D3(BJ)": 115.9, "ωB97M-V in C-PCM": 99.7}]}, {"quantity": "the path's highest free energy above the separate reactants at 25 °C, in kJ/mol", "methods_and_checks": ["Each cluster is a free molecule, whose name gives the bond that breaks after a dash, or as atoms 1 and 2 of its SMILES, and one step's rate isn't a film's etch rate. The functionals' values are def2-TZVPD single points by PySCF 2.15.1, in SMD water unless another continuum is named, on B3LYP-D4's structures, which a learned potential proposed, and with B3LYP-D4's vibrations. Any CCSD(T) is Psi4 1.11's DLPNO, with MP2's correction to the basis limit and ωB97M-V's solvation. The separate reactants are the cluster alone, and the etchant with its waters, each at 1 mol/L but for water, which is pure. Every method's barrier is along the path whose top is the lowest found by ωB97M-V, though it may start from a minimum beside that path, and every method's highest free energy is on that same path, which needn't be the lowest by the other methods. These calculations missed their check against measurements. ωB97M-V's barriers are 13 kJ/mol (17%) off on average for molecules in water, and order 49 of 53 clearly different pairs rightly, but its differences are about as far off as the measured ones are large. Against films' etch rates it's 27 kJ/mol (30%) off for Si, Ge and their compounds, and 44 (54%) too low for metals' oxides. It orders only 24 of 35 clear pairs of films rightly, and wrongly makes nitride faster than silica in dilute HF, and Ge slower than Si in H₂O₂.", "In our oxidations by peroxides, ωB97M-V is on average 14 kJ/mol (about 12% of the barrier) above CCSD(T) at 100 highest saddles whose O–O is over 1.7 Å, by up to 49, but on average level with it at 292 shorter ones. So a barrier with a long O–O is probably too high, and its choice between two mechanisms with unlike O–O lengths is unreliable.", "The products' complex is the lowest oxidised form that was found, which may lie further steps beyond the last saddle.", "The etchant's parts start together, and the cost of bringing them together from a dilute bath is left out."], "members": [{"member": "SiH₃–SiH₃", "ωB97M-V": 139.5, "PBE0-D3(BJ)": 129.1, "LC-ωPBE-D3(BJ)": 157.7, "CCSD(T)": 144.3, "ωB97M-V in C-PCM": 148.1}, {"member": "Si(OH)₃–SiH₃", "ωB97M-V": 99.9, "PBE0-D3(BJ)": 83.9, "r²SCAN-D4": 65.4, "LC-ωPBE-D3(BJ)": 115.9, "ωB97M-V in C-PCM": 99.7}]}]}